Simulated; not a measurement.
{"formula": "W3IrB3", "space_group": "Cmcm", "property": "orbital make-up of the electronic states", "method": {"name": "r²SCAN, with Löwdin's projections of the states", "program": "our DFT code", "known_error": "In our tests on 61 crystals, our DFT code and VASP agreed within 0.05 eV on a centre and 1 point on a share nine times in ten, but another choice of orbitals often changes a share by 10 to 60% of itself, and typically moves a centre by 0.1 eV, or by 0.3 for an early metal's d and 0.7 for a metal's p."}, "notes": ["Our DFT code projects the states on free atoms' orbitals, made orthogonal by Löwdin's method, and our own script averages over energy, so counts and shares are approximate.", "A shell's centre is the mean energy of the middle 80% of its filled states, over all its element's atoms, and its marks are the means around their 10% and 90% points. Its count includes its share of the bonds, so a formally empty shell has one too.", "Energies are from the Fermi level, and states are counted down to −12 eV, or −17 for W 5d and B 2p. A shell may have gaps between its marks, so its centre is a mean and needn't be a level. Weight in a distant band can pull a mark far out, and the centre too.", "Densities of states are of both spins, and are converged to about 5%, except beside narrow peaks and in dips. Those at the Fermi level are averaged over about 0.1 eV, so beside a steep edge they take in its tail.", "The rest of the states lies in shells that aren't named, such as most elements' outer s, or in no orbital, as between the atoms. Most metals' empty p shells aren't projected on, so their neighbours' counts and shares take in part of that weight.", "These states are calculated without spin–orbit coupling, which would split Ir 5d and W 5d."], "structure": {"cell": {"a": 3.209, "b": 8.648, "c": 11.154}, "sites": [["W", "4c", 0, 0.0006, 0.25], ["W", "8f", 0, 0.2845, 0.6154], ["Ir", "4a", 0, 0, 0], ["B", "4c", 0, 0.2927, 0.25], ["B", "8f", 0, 0.4085, 0.1119]], "relaxed_in": "r²SCAN", "starting_structure": "a guess, made by putting other elements into another crystal's structure, and relaxing or resizing it with learned potentials"}, "values": {"filled_shells": {"W 5d": {"electrons_per_atom": 4.9, "centre_eV": -3.92, "lower_mark_eV": -8.1, "upper_mark_eV": -0.8}, "Ir 5d": {"electrons_per_atom": 7.8, "centre_eV": -4.41, "lower_mark_eV": -7.4, "upper_mark_eV": -1.0}, "B 2p": {"electrons_per_atom": 2.6, "centre_eV": -5.8, "lower_mark_eV": -9.7, "upper_mark_eV": -2.5}}, "states_at_the_fermi_level_per_eV_per_atom": 0.47, "mean_states_per_eV_per_atom_in_ranges_from_the_fermi_level": {"−1.5 to 0 eV": 0.4, "−0.3 to 0 eV": 0.49, "0 to 0.3 eV": 0.35, "0 to 1.5 eV": 0.4}, "shares_at_the_fermi_level_percent": {"W 5d": 68, "Ir 5d": 19, "B 2p": 9, "the rest": 4}, "states_at_the_fermi_level_per_eV_per_atom_of_its_element": {"W 5d": 0.74, "Ir 5d": 0.63, "B 2p": 0.095}}, "ground_state": {"method": "r²SCAN", "program": "our DFT code", "energy_above_hull_meV_per_atom": 55, "magnetic_order": "none"}, "notes_on_the_results": {"notes": ["Within 1.5 eV of the Fermi level the density of states, per eV and atom and averaged over about 0.1 eV, is highest (0.56) at the upper end of that range. Within 1.5 eV of the Fermi level it is lowest (0.26) at −0.70 eV."]}, "run_times": {"this_property": ["Our DFT code, r²SCAN single point with density of states (14 atoms, 576 k-points, 2,904-point k-mesh for the density of states): 46 s on 16 vCPUs (AMD EPYC)."]}}